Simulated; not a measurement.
{"formula": "Nb11W", "space_group": "Immm", "property": "plasma frequency and Fermi velocity", "method": {"name": "r²SCAN", "program": "The DFT code and BoltzTraP2 26.3.1", "known_error": "In our tests on 28 metals, its plasma frequencies missed the measured ones by 13% in the median and were mostly too high, most of all in the magnets Fe and FeSn, at 1.7 and 2.6 times the measured."}, "notes": ["BoltzTraP2 interpolated the bands from 8954 irreducible k-points. The sums over the Fermi surface are at 300 K, without spin–orbit coupling. The plasma frequency is Drude's, unscreened. All electrons are taken to have one mean free path λ, which isn't calculated. Correlations that make electrons heavier are left out."], "caution": "Some of these results are doubtful; see the notes after them.", "structure": {"cell": {"a": 4.619, "b": 9.355, "c": 9.89}, "sites": [["Nb", "2a", 0, 0, 0], ["Nb", "4h", 0, 0.2515, 0.5], ["Nb", "4i", 0, 0, 0.337], ["Nb", "4j", 0.5, 0, 0.1667], ["Nb", "8l", 0, 0.2549, 0.1644], ["W", "2d", 0.5, 0, 0.5]], "relaxed_in": "r²SCAN", "starting_structure": "a guess, made by putting other elements into another crystal's structure, and relaxing or resizing it with learned potentials"}, "values": {"plasma_frequency_eV": 6.38, "rms_fermi_velocity_1e5_m_per_s": 4.69, "resistivity_times_mean_free_path_1e-16_ohm_m2": 6.2, "lowest_plasma_frequency_eV": 6.18, "highest_plasma_frequency_eV": 6.56, "resistivity_times_mean_free_path_along_best_axis_1e-16_ohm_m2": 6.03, "resistivity_times_mean_free_path_along_worst_axis_1e-16_ohm_m2": 6.3}, "ground_state": {"method": "r²SCAN", "program": "dft", "energy_above_hull_meV_per_atom": 5, "magnetic_order": "none"}, "notes_on_the_results": {"notes": ["The plasma frequency is 6.56 eV along c, 6.39 along a and 6.18 along b, with a root mean square of 6.38. On their own k-mesh, these sums have 1.26 states per eV and atom at the Fermi level.", "The resistivity times λ is 6.03 × 10⁻¹⁶ Ω m² along c, 6.29 along b and 6.30 along a, with a harmonic mean of 6.20.", "These figures aren't quite converged: between the two densest k-meshes that were used, the lowest, the middle and the highest plasma frequency differ by 0.43, 0.35 and 0.28 eV, and their root mean square by 5%."]}, "run_times": {"this_property": ["r²SCAN single point with band energies, 21 runs (12 atoms, 288 k-points): from 11 s (bands at 72 k-points) to 49 s (bands at 1,119 k-points) on 16 vCPUs, summing to 11 min.", "BoltzTraP2, band interpolation and Boltzmann transport, 5 runs (12 atoms): from 4 s (12 bands, 72 irreducible k-points) to 49 s (13 bands, 2,966 irreducible k-points) on 4 vCPUs (AMD EPYC), summing to 82 s.", "BoltzTraP2, band interpolation and Boltzmann transport (12 atoms, 13 bands, 8,954 irreducible k-points): 4.9 min on 32 vCPUs (AMD EPYC).", "Together these used 5.6 vCPU-hours."]}}